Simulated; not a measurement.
{"formula": "SrVF7", "space_group": "P2_1/m", "property": "infrared spectrum", "method": {"name": "r²SCAN, from the harmonic vibrations at Γ and the Born charges", "program": "dft", "known_error": "In our tests of r²SCAN on 200 measured infrared and Raman lines of 41 crystals, half of the frequencies were within 1.6% and nine in ten within 7%, soft ones worst, but no intensity was compared with a measurement."}, "notes": ["By symmetry, the optical modes are 16Ag + 11Bg, seen in Raman spectra alone; and 10Au + 14Bu, seen in infrared spectra alone.", "Only a few kinds of bond are examined in naming a mode's motion, so it may also stretch others.", "The lines are at their harmonic, transverse frequencies. Stability away from Γ wasn't calculated. Intensities are areas, averaged over directions and for a mole of the formula as it's written. A relative one has the largest as 100, and is null where symmetry forbids the line. Brackets give the direction of the field that is absorbed. Only the main shares of the kinetic energy are given.", "The remaining notes are on the crystal's structure and ground state.", "The gap of a halide in r²SCAN is typically 25 to 35% too narrow, by our tests."], "caution": "Some of these results are doubtful; see the notes after them.", "structure": {"cell": {"a": 4.751, "b": 7.094, "c": 6.562, "beta": 94.73}, "sites": [["Sr", "2e", 0.0328, 0.25, 0.3232], ["V", "2e", 0.458, 0.25, 0.7851], ["F", "2e", 0.1748, 0.25, 0.9499], ["F", "2e", 0.5633, 0.25, 0.51], ["F", "2e", 0.6407, 0.25, 0.0483], ["F", "4f", 0.1886, 0.0777, 0.6483], ["F", "4f", 0.3367, 0.5409, 0.2143]], "relaxed_in": "r²SCAN", "starting_structure": "a guess, made by putting other elements into another crystal's structure, and relaxing or resizing it with learned potentials"}, "values": {"infrared_active_lines": 24, "strongest_line_cm-1": 511, "its_intensity_km_per_mol": 687, "total_intensity_km_per_mol": 3025, "highest_polar_longitudinal_frequency_cm-1": 731, "lines": [{"frequency_cm-1": 43, "symmetry": "Bg", "relative_intensity": null, "raman_active": true, "kinetic_energy": "F 90%", "motion": "turns VF₇ groups"}, {"frequency_cm-1": 78, "symmetry": "Au (∥ b)", "relative_intensity": 13, "raman_active": false, "kinetic_energy": "F 69%, Sr 30%"}, {"frequency_cm-1": 80, "symmetry": "Ag", "relative_intensity": null, "raman_active": true, "kinetic_energy": "Sr 51%, F 39%"}, {"frequency_cm-1": 83, "symmetry": "Ag", "relative_intensity": null, "raman_active": true, "kinetic_energy": "F 45%, Sr 33%, V 22%", "motion": "shifts VF₇ groups"}, {"frequency_cm-1": 86, "symmetry": "Bu (⊥ b)", "relative_intensity": 9, "raman_active": false, "kinetic_energy": "F 67%, Sr 31%"}, {"frequency_cm-1": 90, "symmetry": "Ag", "relative_intensity": null, "raman_active": true, "kinetic_energy": "F 60%, Sr 28%"}, {"frequency_cm-1": 91, "symmetry": "Au (∥ b)", "relative_intensity": 1, "raman_active": false, "kinetic_energy": "F 98%", "motion": "turns VF₇ groups"}, {"frequency_cm-1": 91, "symmetry": "Bg", "relative_intensity": null, "raman_active": true, "kinetic_energy": "F 75%, Sr 19%"}, {"frequency_cm-1": 105, "symmetry": "Ag", "relative_intensity": null, "raman_active": true, "kinetic_energy": "F 67%, Sr 31%"}, {"frequency_cm-1": 116, "symmetry": "Bu (⊥ b)", "relative_intensity": 17, "raman_active": false, "kinetic_energy": "F 62%, Sr 37%"}, {"frequency_cm-1": 121, "symmetry": "Bg", "relative_intensity": null, "raman_active": true, "kinetic_energy": "F 55%, Sr 37%"}, {"frequency_cm-1": 126, "symmetry": "Ag", "relative_intensity": null, "raman_active": true, "kinetic_energy": "F 88%"}, {"frequency_cm-1": 127, "symmetry": "Au (∥ b)", "relative_intensity": 0, "raman_active": false, "kinetic_energy": "F 96%", "motion": "turns VF₇ groups"}, {"frequency_cm-1": 131, "symmetry": "Bg", "relative_intensity": null, "raman_active": true, "kinetic_energy": "F 84%, Sr 16%"}, {"frequency_cm-1": 152, "symmetry": "Bg", "relative_intensity": null, "raman_active": true, "kinetic_energy": "F 63%, Sr 20%, V 18%", "motion": "shifts VF₇ groups"}, {"frequency_cm-1": 154, "symmetry": "Bu (⊥ b)", "relative_intensity": 5, "raman_active": false, "kinetic_energy": "F 81%", "motion": "bends VF₇ groups"}, {"frequency_cm-1": 166, "symmetry": "Au (∥ b)", "relative_intensity": 7, "raman_active": false, "kinetic_energy": "F 61%, Sr 32%"}, {"frequency_cm-1": 179, "symmetry": "Bu (⊥ b)", "relative_intensity": 29, "raman_active": false, "kinetic_energy": "Sr 50%, F 47%"}, {"frequency_cm-1": 184, "symmetry": "Ag", "relative_intensity": null, "raman_active": true, "kinetic_energy": "F 50%, Sr 44%"}, {"frequency_cm-1": 284, "symmetry": "Bg", "relative_intensity": null, "raman_active": true, "kinetic_energy": "F 100%", "motion": "bends VF₇ groups"}, {"frequency_cm-1": 300, "symmetry": "Ag", "relative_intensity": null, "raman_active": true, "kinetic_energy": "F 96%", "motion": "bends VF₇ groups"}, {"frequency_cm-1": 309, "symmetry": "Au (∥ b)", "relative_intensity": 0, "raman_active": false, "kinetic_energy": "F 100%", "motion": "bends VF₇ groups"}, {"frequency_cm-1": 315, "symmetry": "Bu (⊥ b)", "relative_intensity": 5, "raman_active": false, "kinetic_energy": "F 95%", "motion": "stretches V–F antisymmetrically"}, {"frequency_cm-1": 315, "symmetry": "Au (∥ b)", "relative_intensity": 16, "raman_active": false, "kinetic_energy": "F 92%"}, {"frequency_cm-1": 316, "symmetry": "Bg", "relative_intensity": null, "raman_active": true, "kinetic_energy": "F 98%", "motion": "bends VF₇ groups"}, {"frequency_cm-1": 325, "symmetry": "Ag", "relative_intensity": null, "raman_active": true, "kinetic_energy": "F 98%"}, {"frequency_cm-1": 355, "symmetry": "Au (∥ b)", "relative_intensity": 10, "raman_active": false, "kinetic_energy": "F 82%, V 17%", "motion": "bends VF₇ groups"}, {"frequency_cm-1": 361, "symmetry": "Bu (⊥ b)", "relative_intensity": 2, "raman_active": false, "kinetic_energy": "F 99%", "motion": "bends VF₇ groups"}, {"frequency_cm-1": 372, "symmetry": "Au (∥ b)", "relative_intensity": 0, "raman_active": false, "kinetic_energy": "F 90%", "motion": "bends VF₇ groups"}, {"frequency_cm-1": 376, "symmetry": "Ag", "relative_intensity": null, "raman_active": true, "kinetic_energy": "F 73%, V 27%", "motion": "bends VF₇ groups"}, {"frequency_cm-1": 377, "symmetry": "Bu (⊥ b)", "relative_intensity": 7, "raman_active": false, "kinetic_energy": "F 70%, V 30%", "motion": "bends VF₇ groups"}, {"frequency_cm-1": 383, "symmetry": "Bg", "relative_intensity": null, "raman_active": true, "kinetic_energy": "F 79%, V 20%", "motion": "bends VF₇ groups"}, {"frequency_cm-1": 393, "symmetry": "Ag", "relative_intensity": null, "raman_active": true, "kinetic_energy": "F 96%", "motion": "bends VF₇ groups"}, {"frequency_cm-1": 406, "symmetry": "Bu (⊥ b)", "relative_intensity": 8, "raman_active": false, "kinetic_energy": "F 89%", "motion": "bends VF₇ groups"}, {"frequency_cm-1": 407, "symmetry": "Bg", "relative_intensity": null, "raman_active": true, "kinetic_energy": "F 100%"}, {"frequency_cm-1": 409, "symmetry": "Bu (⊥ b)", "relative_intensity": 11, "raman_active": false, "kinetic_energy": "F 72%, V 28%", "motion": "bends VF₇ groups"}, {"frequency_cm-1": 416, "symmetry": "Ag", "relative_intensity": null, "raman_active": true, "kinetic_energy": "F 77%, V 23%", "motion": "bends VF₇ groups"}, {"frequency_cm-1": 423, "symmetry": "Bu (⊥ b)", "relative_intensity": 2, "raman_active": false, "kinetic_energy": "F 98%", "motion": "stretches V–F antisymmetrically"}, {"frequency_cm-1": 434, "symmetry": "Au (∥ b)", "relative_intensity": 2, "raman_active": false, "kinetic_energy": "F 100%", "motion": "bends VF₇ groups"}, {"frequency_cm-1": 436, "symmetry": "Ag", "relative_intensity": null, "raman_active": true, "kinetic_energy": "F 99%", "motion": "bends VF₇ groups"}, {"frequency_cm-1": 443, "symmetry": "Bg", "relative_intensity": null, "raman_active": true, "kinetic_energy": "F 100%", "motion": "bends VF₇ groups"}, {"frequency_cm-1": 460, "symmetry": "Ag", "relative_intensity": null, "raman_active": true, "kinetic_energy": "F 95%", "motion": "bends VF₇ groups"}, {"frequency_cm-1": 464, "symmetry": "Bu (⊥ b)", "relative_intensity": 10, "raman_active": false, "kinetic_energy": "F 96%", "motion": "bends VF₇ groups"}, {"frequency_cm-1": 511, "symmetry": "Bu (⊥ b)", "relative_intensity": 100, "raman_active": false, "kinetic_energy": "F 66%, V 34%", "motion": "stretches V–F antisymmetrically"}, {"frequency_cm-1": 539, "symmetry": "Ag", "relative_intensity": null, "raman_active": true, "kinetic_energy": "F 60%, V 40%", "motion": "stretches V–F antisymmetrically"}, {"frequency_cm-1": 616, "symmetry": "Ag", "relative_intensity": null, "raman_active": true, "kinetic_energy": "F 62%, V 38%", "motion": "stretches V–F antisymmetrically"}, {"frequency_cm-1": 626, "symmetry": "Bu (⊥ b)", "relative_intensity": 40, "raman_active": false, "kinetic_energy": "F 85%", "motion": "stretches V–F"}, {"frequency_cm-1": 639, "symmetry": "Ag", "relative_intensity": null, "raman_active": true, "kinetic_energy": "F 97%", "motion": "stretches V–F"}, {"frequency_cm-1": 644, "symmetry": "Au (∥ b)", "relative_intensity": 91, "raman_active": false, "kinetic_energy": "F 62%, V 38%", "motion": "stretches V–F antisymmetrically"}, {"frequency_cm-1": 649, "symmetry": "Bu (⊥ b)", "relative_intensity": 56, "raman_active": false, "kinetic_energy": "F 76%, V 24%", "motion": "stretches V–F"}, {"frequency_cm-1": 676, "symmetry": "Bg", "relative_intensity": null, "raman_active": true, "kinetic_energy": "F 56%, V 43%", "motion": "stretches V–F antisymmetrically"}]}, "ground_state": {"method": "r²SCAN", "program": "dft", "energy_above_hull_meV_per_atom": 60, "magnetic_order": "none"}, "notes_on_the_results": {"notes": ["The second strongest line, at 644 cm⁻¹, is 91% as strong as the strongest, so a small error could make them change places.", "The Born charges, as means over directions and each element's atoms, are 2.90 for Sr, 4.34 for V and −1.03 for F. A line's dipole needn't follow from the mean Born charges, since their principal values run from −2.17 to −0.42 for F."]}, "run_times": {"this_property": ["r²SCAN DFPT Γ-point phonons, permittivity and Born charges with their ground state (18 atoms, 72 k-points, further k-points of its own for the field's response): 57 s on 16 vCPUs (Intel Xeon)."]}}